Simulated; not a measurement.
{"what": "One Ar atom of 35 eV hits a rearranged form of bare β-Si₃N₄(0001), along the normal, as an ion from a plasma would", "aimed_at": "a point 0.1 Å from the highest Si atom", "series": "Other records change one of the energy, the projectile, the angle, the aim and the surface.", "method": "Born–Oppenheimer dynamics on r²SCAN forces from plane-wave PAW DFT in VASP, at a cutoff of 400 eV, with the PAW files Si_GW, N_GW_new, H_GW and Ar_GW, the Γ point, Gaussian smearing of 0.08 eV and no dipole correction. Our script moved the atoms by velocity Verlet, with a varying time step. The slab was relaxed in r²SCAN, to forces of 0.02 eV/Å, and starts at rest, with no thermal or zero-point motion. The Ar arrives as a neutral atom with 35 eV far from the surface, and stands for an ion that has been neutralised on its way in. The atoms at the slab's back are on weak springs, with friction and a mass of at least 16 daltons, so that they take up the shock as a deep solid would. Atoms over 4.9 Å to the side of the first contact have a weaker friction, which takes up what would have spread sideways, unless the projectile has touched them or they're off their sites. Spin-polarised states are tried as atoms come loose. They're also tried every 70 steps while a bond is broken. If a trial's state is lower, and the atom or group that gains the moment is loose, that gets the difference back as motion, having been pulled back by too high a state. Otherwise the difference is lost. Whatever comes clear of the slab is taken out of the cell, and its energy is corrected for the rest of its way by calculating it and the slab apart. The run ends 60 fs after the last atom had 1 eV or was on its way out, or at a limit of time or steps. It goes on for up to 510 fs after the hardest collision while a halogen, or a projectile heavier than He, is driven in and most of the energy is potential, since it may then rebound. If a bond has changed, an atom other than H is over 2 Å from its place, or the slab has gained or lost an atom, it's then relaxed with its back held, which is a sudden quench.", "surface": "The slab was cut from the bulk crystal, with five atomic planes. Its lowest layers are held at the bulk's places, and their cut bonds are capped with H. Its top was annealed with the learned potential PET-MAD-S 1.6, and r²SCAN+rVV10 then chose among several forms. This is the cleaved face, whose threefold Si and twofold N atoms have states in the gap. The crystal's own narrow channels run straight through the slab, to its held back. All that, and any count in its name, describes the surface as it was first made. A further search with nothing added, on learned potentials and then in DFT, found a rearranged form, which is the start here. Its energy against the first, in eV a cell, is -1.51 in r²SCAN+rVV10, -1.93 in RPBE and -1.71 in rev-vdW-DF2. Back bonds broken: 3 Si–N. New ones: 9 Si–N. Pairs of tetrahedra that share an edge, which may be unusually reactive: 9, against 0 at first. A real surface needn't have this form. The cell is Si₄₅N₆₀H₁₈, over 150 Å², and 7.5 Å thick. Here only 60 atoms count as its back, and the rest are free.", "known_errors": "This is one trajectory, and no yield or mean. The first collision changes smoothly with the aim and the energy, but what leaves and what damage stays can change wholly with a shift of a few tenths of an Å, as a real surface's vibrations would bring. The surface is undamaged, where one under a plasma is soon disordered. The electrons stay in their ground state, so an ion's neutralisation energy and any heating of the electrons are left out. Along the part of its path that lies no more than 1 Å outside the slab, Lindhard and Scharff's formula puts the projectile's loss to them at 0.3 eV (under 1% of its energy), which is only a rough guide for so slow an atom, and ignores the slab's gap, which should lessen it. The usual cells' sizes and frictions were tested with the learned potential NEP89 and a ZBL repulsion, on 780 impacts of Ar at 25 to 75 eV on 13 surfaces, against cells of about 800 to 1,500 atoms, which for the amorphous ones were wider but no deeper. The projectile's fate was the same in 97%, and the energy that it kept differed by a mean 0.4% of the impact's. Where either cell lost an atom off its top, both lost as many in about 70%. The counts of broken bonds differed by 28% of their mean. This sort of impact hasn't been checked against measurements.", "depths": "Depths count down from the host's top, which is the highest atom of its own elements in the slab at rest, outside any loose molecule, and are negative above that. Bonds are judged by distance.", "first_atoms_near_the_line_of_flight_in_r²SCAN": [{"atom": "Si", "depth_Å": 0.61, "off_the_line_by_Å": 0.1, "bonded_to": "4 N", "its_shortest_bond_Å": 1.68, "Bader_charge_e": 3.01}, {"atom": "N", "depth_Å": 0.0, "off_the_line_by_Å": 1.66, "bonded_to": "2 Si", "its_shortest_bond_Å": 1.63, "Bader_charge_e": -2.14}, {"atom": "N", "depth_Å": 0.46, "off_the_line_by_Å": 1.78, "bonded_to": "3 Si", "its_shortest_bond_Å": 1.74, "Bader_charge_e": -2.22}, {"atom": "N", "depth_Å": 0.78, "off_the_line_by_Å": 1.71, "bonded_to": "3 Si", "its_shortest_bond_Å": 1.73, "Bader_charge_e": -2.25}], "outcome_in_r²SCAN": "The Ar is reflected, and keeps 2.16 eV (6.2% of its energy). Nothing else leaves within 285 fs. Once relaxed, atoms of the slab that have moved by over 1 Å: none. The furthest move is 0.86 Å. Bonds between its remaining atoms that are broken: 2 Si–N. New ones: none.", "the_trajectory_in_r²SCAN": {"fs": 285, "steps": 127, "the_projectile's_greatest_depth_Å": -0.47, "its_closest_approaches_Å": {"N": 1.99, "Si": 1.41}, "what_came_clear": [{"what": "Ar", "through": "the top", "clear_after_fs": 120, "kinetic_energy_far_away_eV": 2.16, "degrees_from_the_normal": 18, "turned_by_degrees": 162, "cost_of_the_rest_of_its_way_when_taken_out_eV": 0.02}], "greatest_kinetic_energy_of_one_of_the_slab's_atoms_eV": {"Si": {"in_the_trajectory": 14.42, "from_a_head-on_collision_of_two_free_atoms": 33.94}, "N": {"in_the_trajectory": 7.11, "from_a_head-on_collision_of_two_free_atoms": 26.91}}, "where_the_energy_is_at_the_end_eV": {"the_motion_of_all_that_left": 2.16, "the_motion_of_all_that_stayed": 4.98, "potential_energy": 5.94, "taken_up_by_friction": 22.18, "lost_by_the_total's_error": -0.26}, "some_steps": {"columns": ["fs", "the projectile's depth, Å", "its kinetic energy, eV", "its nearest atom, Å", "the slab's kinetic energy, eV", "the potential energy, eV"], "rows": [[1.0, -3.17, 35.02, "N 3.58", 0.0, -0.02], [6.0, -2.52, 34.94, "N 3.02", 0.0, 0.06], [11.0, -1.87, 34.18, "Si 2.49", 0.01, 0.81], [16.2, -1.22, 30.11, "Si 1.85", 0.18, 4.69], [22.2, -0.63, 8.12, "Si 1.41", 7.46, 19.59], [23.5, -0.56, 4.07, "Si 1.44", 12.25, 18.71], [50.3, -0.84, 1.75, "N 2.78", 10.42, 21.91], [70.6, -1.43, 2.1, "N 3.21", 7.93, 21.67], [90.8, -2.04, 2.16, "N 3.24", 8.78, 18.68], [110.0, -2.64, 2.18, "N 3.52", 11.17, 14.46], [151.1, null, null, null, 10.42, 11.65], [276.4, null, null, null, 4.64, 6.78]]}}, "the_hardest_collision": {"about": "The step with the greatest force on the projectile, before anything had left. Its potential energy counts from the slab at rest and the projectile far away, and is a single point in each method on r²SCAN's structures.", "fs": 22.2, "depth_Å": -0.63, "nearest_atom": "Si", "distance_Å": 1.41, "r²SCAN_force_eV_per_Å": 67.0, "the_projectile's_kinetic_energy_eV": 8.12, "potential_energy_eV": {"r²SCAN": 19.6, "r²SCAN+rVV10": 19.45, "PBEsol": 19.0, "RPBE": 20.35}, "the_methods'_spread": "1.35 eV, which is 4% of the impact's energy"}, "afterwards": {"about": "The slab was relaxed in r²SCAN to forces of 0.04 eV/Å, which can leave a few tenths of an eV of strain. The lasting energy is that of this slab, and of each atom or group that was taken out, relaxed and at rest, over the untouched slab's and the free projectile's. The other methods' are single points on r²SCAN's structures.", "lasting_energy_eV (negative is downhill)": {"r²SCAN": 0.68, "r²SCAN+rVV10": 0.7, "PBEsol": 1.04, "RPBE": 0.78}, "methods_on_its_sign": "they agree"}, "starting_structure": {"about": "36 atoms at and beneath the first contact, relaxed in r²SCAN. All places are in Cartesian Å, with x and y from the aim, and z from the host's top. The line of flight crosses x = y = 0 at z = -0.61.", "cell": [[-6.579, 11.395, 0.0], [-13.158, 0.0, 0.0], [0.0, 0.0, 21.5]], "r²SCAN_gap_on_these_k-points_eV": 3.24, "atoms": ["N -1.66 -0.15 0.00", "N 1.42 1.08 -0.46", "N -2.75 2.45 -0.53", "N 3.83 -1.34 -0.53", "Si -0.09 -0.03 -0.61", "Si -2.83 0.76 -0.66", "Si 3.75 -3.03 -0.66", "N 1.02 -1.37 -0.78", "Si 2.49 -0.23 -0.90", "N -0.08 3.37 -1.71", "N -0.08 -4.23 -1.71", "Si 0.83 -2.71 -1.86", "Si 0.83 4.89 -1.86", "N -4.08 0.49 -1.88", "N 2.50 -3.31 -1.88", "N 2.50 4.29 -1.88", "Si -1.80 3.04 -1.93", "Si 4.78 -0.76 -1.93", "Si -1.80 -4.55 -1.93", "Si 0.87 1.90 -1.94", "N 3.69 0.58 -1.99", "N -2.89 -3.22 -1.99", "N -0.31 0.67 -2.19", "N 0.24 -1.99 -3.36", "Si -3.06 -2.25 -3.39", "N 1.83 1.86 -3.40", "Si 3.52 1.55 -3.39", "N -2.30 2.14 -3.40", "N -2.26 -0.73 -3.42", "Si -0.58 -0.43 -3.44", "Si -3.27 0.68 -3.44", "Si 3.31 -3.12 -3.44", "N -0.09 0.39 -4.86", "Si 0.93 1.79 -4.86", "Si 0.56 -2.84 -4.86", "N -0.11 3.16 -4.86"]}, "run_times": ["r²SCAN relaxation in VASP (123 atoms): 603 s on 32 vCPUs (Intel Xeon).", "single points of a free atom or molecule in VASP, in several spin states (r²SCAN) (1 atoms): 32 s on 16 vCPUs (AMD EPYC).", "a leg of a r²SCAN trajectory in VASP (124 atoms): 6,363 s on 32 vCPUs (Intel Xeon).", "single points in VASP (r²SCAN, r²SCAN+rVV10, PBEsol, RPBE), 3 runs (123 to 124 atoms): 197 to 610 s each on 32 vCPUs (AMD EPYC, Intel Xeon).", "single points of a free atom or molecule in VASP, in several spin states (r²SCAN, r²SCAN+rVV10, PBEsol, RPBE) (1 atoms): 54 s on 16 vCPUs (AMD EPYC).", "r²SCAN relaxation in VASP, after an impact (123 atoms): 1,237 s on 32 vCPUs (AMD EPYC).", "r²SCAN single point in VASP, with Bader's charges by critic2 (123 atoms): 191 s on 32 vCPUs (Intel Xeon)."]}